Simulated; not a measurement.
{"property": "nucleation of a metal on a surface: a small cluster, flat against heaped", "metal": "Sb", "atoms": 6, "substrate": "bare InP(110)", "series": ["Sb clusters on bare InP(110), by the number of atoms", "Clusters of 6 atoms on bare InP(110), by the metal", "Clusters of 6 Sb atoms, by the substrate"], "slab": "The slab was cut from the bulk crystal, with 5 atomic layers and a bare, relaxed back. The lowest 2 are held. Its cell has 60 atoms.", "method": "Plane-wave PAW DFT, with a dipole correction, a 2×2 k-mesh shifted off Γ and 0.03 eV of Gaussian smearing, from which the energies are extrapolated to none. r²SCAN+rVV10 (cutoff 450 eV) chose the structures. PBEsol (420 eV) and rev-vdW-DF2 (420 eV) relaxed those again wherever they give a value, with no wider search. All are on r²SCAN+rVV10's lattice. HSE06+D3(BJ) (420 eV) gives single points on r²SCAN+rVV10's structures. In the DFT code each final energy had a search for lower electronic states with collinear spins, which doesn't try every magnetic order. There is no spin–orbit, zero-point or thermal term, and no vibrations were calculated. The free atom is in each method's lowest state, which needn't be the real atom's.", "search": "The learned potentials PET-MAD-S v1.6.0 and PET-OMat-S v1.0.0 (with D3) and a third one relaxed 490 random, grown and altered starts, and any that split or came within 4.3 Å of its periodic image was dropped. r²SCAN+rVV10 at 450 eV on a 1×1 k-mesh shifted off Γ began to relax 21 of their low structures, and went on with 5, of which 4 had the full settings. A potential also chose some of the relaxations' steps, but every structure here ends on DFT's own forces (at most 0.06 eV/Å, or 0.08 in the other relaxed methods).", "definitions": "A cluster is heaped if an atom sits on top of others, or stands over 1.2 Å above one and clearly further from the slab, so an upright one counts. Any other is called flat, and can be tilted, puckered or even three-dimensional. Either may be a saddle. One under which a bond of the slab has parted counts apart, as reacted. Reactions, alloying and defects weren't searched for. But for their difference, the energies are of the lower of flat and heaped, and a positive binding is a gain.", "known_errors": "This method missed our own marks against measurements. In r²SCAN+rVV10, dimers' binding on metals had a median error of 47% (0.09 eV; always guessing the measured median gives 34%), too strong in 6 of 14, with the right sign in 10 of 11 changes over 0.1 eV. Lone atoms' binding, nearly all on metals, had a median error of 26% (0.53 eV; always guessing the measured median gives 15%), too strong in 21 of 26, with the right sign in 48 of 62 changes over 0.1 eV. Whether the flat cluster of six is the lower gave the observed wetting in 50 of 59 pairs, and wrongly said 'wets' in 9 and 'does not wet' in 0, while guessing that metals alone are wetted gets 50. No nitride, silica or passivated face was among these. A search of twice the effort from another seed, on 25 random pairs of this sort, ended over 0.1 eV lower for 8 of 129 structures and as much higher for 1 (by at most 1.2 eV, or 11% of that one's binding against free atoms). It found 6 forms that the first hadn't, and missed 3. With a denser mesh (and a metal one layer thicker) or a wider sheet, the binding per atom of 12 clusters of four against free atoms moved by at most 0.09 eV (2%). Heaped less flat moved by at most 0.11 eV (10% of its mean size), but for one case whose new search missed the lowest heap, by 2.0 eV.", "energies_eV": {"heaped less flat, for the whole cluster (positive if flat is lower)": {"r²SCAN+rVV10": -0.53, "PBEsol": -0.48, "rev-vdW-DF2": -0.45, "HSE06+D3(BJ)": -0.57}, "binding per atom, against lone adatoms": {"r²SCAN+rVV10": 0.86, "PBEsol": 0.88, "rev-vdW-DF2": 0.81, "HSE06+D3(BJ)": 0.94}, "binding of the last atom, against a lone adatom": {"r²SCAN+rVV10": 1.44, "PBEsol": 1.41, "rev-vdW-DF2": 1.31}, "binding per atom, against free atoms": {"r²SCAN+rVV10": 2.89, "PBEsol": 3.13, "rev-vdW-DF2": 2.99, "HSE06+D3(BJ)": 3.09}, "binding against two clusters, of 4 and 2 atoms": {"r²SCAN+rVV10": 1.3, "PBEsol": 1.14, "rev-vdW-DF2": 1.12, "HSE06+D3(BJ)": 1.43}, "binding against two clusters, of 3 and 3 atoms": {"r²SCAN+rVV10": 1.85, "PBEsol": 1.89, "rev-vdW-DF2": 1.88}}, "agreement_on_the_sign": {"heaped less flat, for the whole cluster (positive if flat is lower)": "all 4 methods agree", "binding per atom, against lone adatoms": "all 4 methods agree"}, "structures_in_r²SCAN+rVV10": {"surface_cell_ang": [[12.49, 0.0], [0.0, 11.77]], "flat": {"shape": "planar", "raised_atoms": 0, "distances_between_neighbours_ang": [2.84, 2.87, 2.91, 2.92, 2.96], "each_atom's_nearest_in_the_slab_ang": ["In 2.80", "P 2.64", "P 2.53", "P 2.59", "In 2.83", "P 2.59"], "heights_over_the_clean_slab's_highest_atom_but_H_ang": [2.18, 2.15, 1.98, 1.62, 2.35, 1.57], "largest_move_of_a_slab_atom_but_H_ang": 0.97, "bader_charge_e": 0.28, "atoms'_Hirshfeld_moments_muB": [0.0, 0.0, 0.0, 0.0, 0.0, 0.0], "moment_of_the_cell_muB": 0.0, "highest_filled_and_lowest_empty_level_on_the_mesh_from_the_vacuum_eV": [-5.21, -3.82], "binding_within_the_cluster_lifted_off_and_frozen_eV": 9.18, "binding_of_that_frozen_cluster_to_the_slab_eV": 7.61, "distance_to_its_periodic_image_ang": 6.1, "atoms_from_its_middle_ang": ["Sb -2.04 -0.82 0.20", "Sb 0.18 -2.59 0.17", "Sb 0.88 2.31 0.01", "Sb -4.57 -2.06 -0.35", "Sb 2.06 -0.37 0.37", "Sb 3.50 3.53 -0.40"], "nearest_slab_atoms_ang": ["P 0.40 1.74 -2.41", "P -3.97 -3.79 -2.18", "P 4.51 1.89 -2.14", "P 0.49 -3.99 -2.04", "In -1.86 0.54 -2.24", "In 2.52 0.28 -2.34", "In -5.52 0.32 -2.06", "In 2.69 6.00 -2.06"]}, "heaped": {"shape": "three-dimensional", "raised_atoms": 1, "distances_between_neighbours_ang": [2.87, 2.88, 2.89, 2.89, 2.9, 2.91], "each_atom's_nearest_in_the_slab_ang": ["In 2.79", "P 2.57", "In 2.84", "P 3.98", "P 2.59, In 2.98", "P 2.49"], "heights_over_the_clean_slab's_highest_atom_but_H_ang": [2.14, 2.07, 2.33, 3.37, 1.52, 1.72], "largest_move_of_a_slab_atom_but_H_ang": 0.86, "bader_charge_e": 0.22, "atoms'_Hirshfeld_moments_muB": [0.0, 0.0, 0.0, 0.0, 0.0, 0.0], "moment_of_the_cell_muB": 0.0, "highest_filled_and_lowest_empty_level_on_the_mesh_from_the_vacuum_eV": [-5.33, -3.81], "binding_within_the_cluster_lifted_off_and_frozen_eV": 10.5, "binding_of_that_frozen_cluster_to_the_slab_eV": 6.82, "distance_to_its_periodic_image_ang": 5.8, "atoms_from_its_middle_ang": ["Sb -1.57 -1.49 -0.05", "Sb 0.59 -3.38 -0.12", "Sb 2.58 -1.32 0.14", "Sb 0.38 0.25 1.18", "Sb -2.40 3.31 -0.67", "Sb 0.42 2.64 -0.47"], "nearest_slab_atoms_ang": ["P 0.72 1.40 -2.61", "P 0.52 -4.58 -2.39", "P -3.19 1.61 -2.46", "In -1.29 -0.16 -2.49", "In 2.90 0.01 -2.34", "In -1.72 5.65 -2.39"]}}, "states_in_HSE06+D3(BJ)": {"flat": {"moment_of_the_cell_muB": 0.0, "highest_filled_and_lowest_empty_level_on_the_mesh_from_the_vacuum_eV": [-5.38, -3.63]}, "heaped": {"moment_of_the_cell_muB": 0.0, "highest_filled_and_lowest_empty_level_on_the_mesh_from_the_vacuum_eV": [-5.5, -3.62]}, "clean slab": {"band_edges_from_the_vacuum_on_a_2x2_mesh_through_Gamma_eV": [-5.6, -3.9]}, "D3's_part_of_heaped_less_flat_which_can_jump_with_coordination_eV": 0.05}, "lone_adatom": {"binding_against_the_free_atom_eV": {"r²SCAN+rVV10": 2.02, "PBEsol": 2.25, "rev-vdW-DF2": 2.18, "HSE06+D3(BJ)": 2.15}, "in_r²SCAN+rVV10": {"each_atom's_nearest_in_the_slab_ang": ["P 2.59"], "heights_over_the_clean_slab's_highest_atom_but_H_ang": [1.0], "largest_move_of_a_slab_atom_but_H_ang": 0.43, "bader_charge_e": 0.03, "atoms'_Hirshfeld_moments_muB": [0.6], "moment_of_the_cell_muB": 1.0, "highest_filled_and_lowest_empty_level_on_the_mesh_from_the_vacuum_eV": [-5.3, -4.4]}}, "free_atom's_unpaired_electrons": {"r²SCAN+rVV10": 3.0, "PBEsol": 3.0, "rev-vdW-DF2": 3.0, "HSE06+D3(BJ)": 3.0}, "clean_slab_in_r²SCAN+rVV10": {"band_edges_from_the_vacuum_on_a_2x2_mesh_through_Gamma_eV": [-5.41, -4.07]}, "other_runs": "Those of the lone adatom, the clean slab and the other references are in this pair's record of two atoms, and each smaller cluster's in its own.", "run_times": ["relaxations with a learned potential, and not DFT, 5 runs (66 atoms): 1 to 23 s each on one shared H100.", "search for a cluster's structures on the learned potential PET-MAD-S v1.6.0 (66 atoms): 285 s on 8 vCPUs (AMD EPYC).", "search for a cluster's structures on the learned potential PET-OMat-S v1.0.0 (66 atoms): 223 s on 8 vCPUs (AMD EPYC).", "r²SCAN+rVV10 points of a first look at a cluster, in the DFT code, 12 runs (66 atoms): 11 to 17 s each on one H100.", "r²SCAN+rVV10 points of a first look at a cluster (first steps chosen on PET-MAD-S v1.6.0, corrected to them), in the DFT code, 4 runs (66 atoms): 18 to 19 s each on one H100.", "r²SCAN+rVV10 points of a first look at a cluster (first steps chosen on PET-OMat-S v1.0.0, corrected to them), in the DFT code, 5 runs (66 atoms): 16 to 27 s each on one H100.", "r²SCAN+rVV10 points that relax a cluster, in the DFT code, 3 runs (66 atoms): 8 to 11 s each on one H100.", "r²SCAN+rVV10 points that relax a cluster (first steps chosen on PET-MAD-S v1.6.0, corrected to them), in the DFT code (66 atoms): 14 s on one H100.", "r²SCAN+rVV10 points that relax a cluster, with the search for lower states, in the DFT code, 3 runs (66 atoms): 13 s each on one H100.", "r²SCAN+rVV10 points that relax a cluster, with the search for lower states (first steps chosen on PET-MAD-S v1.6.0, corrected to them), in the DFT code (66 atoms): 22 s on one H100.", "PBEsol points that relax a cluster, with the search for lower states, in the DFT code, 2 runs (66 atoms): 12 to 13 s each on one H100.", "rev-vdW-DF2 points that relax a cluster, with the search for lower states, in the DFT code, 2 runs (66 atoms): 15 to 21 s each on one H100.", "HSE06+D3(BJ) single point of a cluster on its slab, with the search for lower states, in the DFT code, 2 runs (66 atoms): 31 s each on one H100.", "r²SCAN+rVV10 single points of a cluster lifted off its slab, with the search for lower states, in the DFT code, 2 runs (6 atoms): 11 s each on one H100."]}